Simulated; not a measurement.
{"material": "amorphous As₃₉Ga₉Se₃₀.₂Te₂₁.₈", "family": "chalcogenide glasses", "design": {"Ge": 0, "As": 39, "Sb": 0, "Si": 0, "Ga": 9, "chalcogens": {"Se": 58, "Te": 42}}, "nominal_atomic_percent": {"As": 39, "Ga": 9, "Se": 30.16, "Te": 21.84}, "method": "One small cell of this glass, which a learned potential quenched from the melt. r²SCAN-D3 in the DFT code relaxed the atoms without spin, in a cell whose volume the potential had set, and HSE06 was run on the result. A gap lies between a cell's highest filled and lowest empty levels at Γ. The gap without tail states leaves about four orbitals per hundred atoms out of each band. The formation energy is from the elements' crystals, with no correction. The quench is many orders of magnitude faster than any real melt's, and the glass has no hydrogen or pores, so a deposited film may be denser or lighter. This composition may crystallise or unmix when it is really melted. In tests r²SCAN-D3 lowered the potential's resting cells by 20 to 75 meV/atom, so the potential's structures are approximate.", "check_against_measurements": "None of these values has been checked against measurements.", "atoms_in_the_cell": {"As": 31, "Ga": 7, "Se": 24, "Te": 18}, "shows_crystalline_order": false, "formation_energy_ev_per_atom": -0.072, "r2scan_gap_ev": 0.635, "r2scan_gap_without_tail_states_ev": 1.207, "hse06_gap_ev": 0.955, "hse06_gap_without_tail_states_ev": 1.595, "relaxation": {"converged": true, "steps": 11, "energy_change_ev": -2.091, "largest_force_left_ev_per_angstrom": 0.042}, "structure_from_the_learned_potential": {"cubic_cell_side_angstrom": 13.429, "positions_angstrom": {"As": [[7.09, 5.517, 2.108], [9.771, 10.219, 7.726], [9.146, 12.08, 3.31], [5.5, 0.607, 10.54], [12.864, 5.517, 3.358], [0.041, 4.611, 8.146], [0.793, 2.424, 0.995], [6.773, 8.319, 10.713], [10.622, 11.473, 13.293], [0.946, 11.121, 0.546], [10.076, 7.185, 12.561], [9.766, 3.896, 0.299], [11.974, 2.483, 7.41], [1.479, 8.595, 9.35], [13.324, 1.297, 10.557], [1.553, 9.457, 2.298], [1.024, 10.984, 4.214], [5.383, 9.769, 3.486], [8.107, 8.43, 7.0], [2.834, 8.921, 11.544], [10.688, 9.017, 9.752], [12.364, 9.697, 13.254], [7.339, 4.325, 13.356], [5.145, 3.023, 10.024], [0.179, 4.708, 0.198], [7.409, 0.631, 8.903], [0.72, 5.029, 5.668], [11.303, 13.232, 10.1], [3.566, 0.153, 9.015], [8.695, 10.611, 1.33], [11.167, 13.408, 7.66]], "Ga": [[5.017, 11.027, 0.112], [4.418, 3.033, 1.534], [7.717, 1.636, 2.637], [10.083, 4.176, 4.517], [4.042, 13.285, 3.087], [4.201, 8.503, 6.917], [11.816, 7.396, 6.31]], "Se": [[7.658, 3.787, 3.843], [2.434, 9.998, 7.699], [11.895, 3.329, 3.158], [4.214, 7.988, 4.551], [11.478, 9.794, 6.16], [4.709, 5.384, 1.929], [1.879, 4.786, 11.936], [4.829, 8.965, 1.283], [3.538, 12.775, 0.825], [7.684, 7.38, 12.785], [3.377, 2.113, 3.449], [9.876, 0.668, 2.264], [10.233, 6.066, 1.27], [1.483, 5.517, 2.061], [6.505, 2.054, 0.53], [11.708, 6.164, 8.383], [7.192, 12.053, 0.135], [0.695, 7.4, 5.606], [6.697, 2.824, 8.171], [3.063, 2.494, 8.882], [3.15, 11.888, 4.853], [10.29, 6.561, 4.646], [9.824, 3.078, 6.616], [4.398, 10.686, 11.189]], "Te": [[8.045, 6.728, 9.026], [4.53, 6.916, 11.169], [10.424, 4.84, 11.371], [12.381, 1.261, 12.999], [2.909, 2.531, 12.752], [0.213, 12.762, 7.15], [7.854, 8.871, 3.675], [9.258, 1.394, 10.653], [6.593, 13.144, 3.992], [12.986, 10.335, 9.996], [6.195, 10.038, 7.702], [3.36, 4.644, 5.668], [0.286, 1.636, 5.6], [13.417, 12.676, 2.461], [12.439, 8.74, 2.265], [1.771, 12.882, 10.87], [9.221, 10.689, 11.194], [3.884, 6.084, 7.982]]}}, "structure_relaxed_by_dft": {"cubic_cell_side_angstrom": 13.429, "positions_angstrom": {"As": [[7.06, 5.59, 1.906], [9.823, 10.243, 7.817], [9.145, 12.343, 3.601], [5.547, 0.569, 10.557], [12.835, 5.779, 3.376], [0.127, 4.421, 7.942], [0.645, 2.408, 0.91], [6.822, 8.247, 10.56], [10.598, 11.166, 13.392], [0.764, 10.848, 0.543], [10.188, 6.948, 12.191], [9.657, 3.699, 13.395], [11.983, 2.544, 6.921], [1.51, 8.642, 9.476], [13.344, 1.224, 10.513], [1.366, 9.143, 2.283], [0.978, 10.749, 4.16], [5.407, 9.891, 3.774], [8.082, 8.624, 6.953], [2.839, 8.921, 11.649], [10.691, 9.011, 9.821], [12.268, 9.334, 13.426], [7.245, 4.282, 13.224], [5.172, 3.01, 10.066], [0.133, 4.638, 13.343], [7.438, 0.64, 8.885], [0.888, 5.027, 5.563], [11.459, 13.156, 9.823], [3.589, 0.119, 8.961], [8.613, 10.899, 1.654], [11.583, 0.147, 7.407]], "Ga": [[4.86, 11.187, 0.247], [4.438, 3.108, 1.665], [7.698, 1.806, 2.721], [9.92, 4.431, 4.6], [3.972, 13.291, 3.13], [4.23, 8.51, 7.077], [11.943, 7.434, 6.391]], "Se": [[7.591, 4.015, 3.784], [2.451, 10.032, 7.806], [11.658, 3.61, 3.095], [4.611, 7.861, 4.756], [11.73, 9.819, 6.469], [4.689, 5.468, 1.888], [2.037, 4.605, 11.921], [4.331, 9.333, 1.667], [3.37, 13.019, 0.868], [7.812, 7.242, 12.584], [3.836, 2.128, 3.736], [9.878, 0.883, 2.456], [10.384, 5.819, 0.916], [1.268, 5.511, 1.89], [6.46, 2.079, 0.652], [12.01, 6.082, 8.436], [7.114, 12.082, 0.241], [0.821, 7.403, 5.688], [6.763, 2.853, 8.238], [3.074, 2.477, 9.007], [3.11, 11.771, 4.763], [10.124, 6.752, 4.958], [9.751, 3.168, 6.63], [4.397, 10.702, 11.337]], "Te": [[7.982, 6.707, 8.776], [4.598, 6.954, 11.322], [10.203, 4.543, 10.968], [12.483, 0.867, 12.981], [2.962, 2.335, 12.959], [0.682, 13.227, 6.857], [7.88, 8.9, 3.106], [9.388, 1.217, 10.657], [6.685, 13.327, 4.187], [12.99, 10.372, 10.114], [6.164, 10.13, 7.862], [3.463, 4.695, 5.805], [13.255, 1.622, 4.791], [13.186, 12.399, 2.463], [12.055, 8.717, 2.588], [1.847, 12.811, 10.838], [9.207, 10.627, 11.291], [3.772, 6.095, 8.16]]}}, "run_times": ["a learned potential's quench at 0.5 K/ps in LAMMPS, 4 melts to a run, 4 runs (399 to 401 atoms): 5,519 to 5,617 s each on 4 vCPUs (Intel Xeon).", "a learned potential's quench of 6 small cells in LAMMPS (79 atoms): 195 s on 4 vCPUs (AMD EPYC).", "r²SCAN-D3 relaxation, 6 runs (79 to 80 atoms): 218 to 857 s each on 16 vCPUs (Intel Xeon).", "r²SCAN-D3 single point, 6 runs (79 to 80 atoms): 14 to 30 s each on 16 vCPUs (Intel Xeon).", "HSE06 single point, 6 runs (79 to 80 atoms): 36 to 99 s each on 16 vCPUs (AMD EPYC, Intel Xeon)."]}